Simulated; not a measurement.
{"formula": "Mg3Zr2In3", "space_group": "Pmmm", "property": "Bader charges", "method": {"name": "r²SCAN, with Bader's analysis of the density", "program": "our DFT code", "known_error": "In our tests on over 100 crystals, our DFT code's and VASP's mean charges of an element differed by 0.01 e in the median, and by about 0.3 e at most, in perchlorates, where our DFT code's match a calculation with all the electrons."}, "notes": ["Sites are numbered by element in the order of the structure's list, and are given only where an element's atoms differ by 0.05 e or more.", "A Bader charge is not an oxidation state: in a salt it's usually smaller, and in an alloy it also counts how the atoms share the space.", "Our own script averages the atoms' charges, and gives any maximum of the density on a bond between two like atoms of a non-metal or metalloid to those atoms.", "Electrons between the atoms, as in an electride, count as an atom's unless the density has a maximum there."], "caution": "The crystal's structure or ground state is in some doubt; see the notes after the results.", "values": {"mean_charges_e": {"Mg": 1.34, "Zr": 0.37, "In": -1.59}, "charges_of_unlike_sites_e": {"Mg1": 1.22, "Mg2": 1.45, "Mg3": 1.34, "In1": -1.21, "In2": -1.77}, "mean_basin_volumes_Å3": {"Mg": 8.0, "Zr": 24.0, "In": 33.1}}, "structure": {"cell": {"a": 4.319, "b": 4.419, "c": 8.97}, "sites": [["Mg", "1a", 0, 0, 0], ["Mg", "1c", 0, 0, 0.5], ["Mg", "1f", 0.5, 0.5, 0], ["Zr", "2r", 0, 0.5, 0.2562], ["In", "1h", 0.5, 0.5, 0.5], ["In", "2s", 0.5, 0, 0.2408]], "relaxed_in": "r²SCAN", "starting_structure": "a guess, made by putting other elements into another crystal's structure, and relaxing or resizing it with learned potentials"}, "ground_state": {"method": "r²SCAN", "program": "our DFT code", "energy_above_hull_meV_per_atom": 0, "magnetic_order": "none"}, "notes_on_the_results": {"notes": ["The remaining notes are on the crystal's structure and ground state.", "Learned potentials relaxed some other structures of this formula and put them higher, and DFT didn't calculate them, so one may still be lower."]}, "run_times": {"this_property": ["Our DFT code, r²SCAN single point with Bader charges (8 atoms, 512 k-points): 23 s on 4 vCPUs (AMD EPYC)."]}}